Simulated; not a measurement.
{"material": "F-43m InSb(110) on P2₁/m Bi₂In₄S₉(001)", "family": "junctions of semiconductors and insulators", "design": {"substrate": "Bi2In4S9", "film": "InSb", "fit": 1}, "method": "One abrupt interface between two stoichiometric slabs in vacuum, at 0 K, with the film strained to the substrate. Indices are on the axes of each space group's standard setting. Each crystal was relaxed beforehand in r²SCAN+rVV10 in VASP. The learned potential PET-MAD ranked its faces and endings, and with D3 chose the arrangement, and but for magnetic metals and some other magnets set the film's thinning and inner displacements and each slab's far face, which DFT holds as they are. r²SCAN+rVV10 in our DFT code (PAW, 480 eV, dipole correction) relaxed up to 6 Å on each side of the interface, and the same atoms of each slab alone, for up to three pairs of endings. The values are those of the pair with the highest work of separation less the cost of its two cuts, which is the potential's less what the bare slabs gain in DFT. Band edges are those of the unstrained bulk crystals in HSE06, plus any spin–orbit shift, lined up by the atoms' potentials in each slab's middle, and followed to the interface along any field there. The spin–orbit shifts of Bi₂In₄S₉ and InSb are HSE06's own, on that build. They're how far the whole zone's edges move, against the mean potential, when the coupling is turned on.", "check_against_measurements": {"summary": "The valence offsets were compared with published measurements on 103 pairs, whatever face was measured, and the conduction offsets on 40, many of them derived from measured gaps. They were 0.91 and 0.93 eV off (root mean square). Half of the valence offsets were within 0.38 eV, but 19 missed by over 1 eV, and the worst by 3.9 eV. Sorted afterwards, those with a face that is said to be made neutral by a partly filled plane, or with a warning of a field, did no better than predicting no change, and those with a gap of over 6 eV were about 1.2 eV off. The work and the dipole are unchecked. About a fifth of the library was added after this comparison: most of its magnets, ordered alloys and semimetals, every crystal of over 24 atoms, and those with Pr, Nd or a noble gas.", "properties": {"valence offset": {"bar": "missed, with a mean error in a change of 0.92 eV, against a bar of 0.35 and 1.76 for predicting no change", "least_change_taken_as_resolved": "0.95 eV"}, "conduction offset": {"bar": "missed, with a mean error in a change of 0.70 eV, against a bar of 0.35 and 1.42 for predicting no change", "least_change_taken_as_resolved": "0.95 eV"}}}, "known_limit": "Our DFT code often warns that a k-mesh, which is shifted off Γ, lacks the crystal's symmetry. For 107 bulk crystals with that warning, the HSE06 gaps were within 0.1 eV of VASP's. Its effect on the slabs is untested.", "warnings": ["Only those faces of Bi₂In₄S₉ that have small cells were tried, so it may have one of lower energy.", "Nothing tests how far the two crystals would react in time, or whether this interface could be grown. Other faces, endings or oxygen contents can give very different values."], "caution": "Some of these results are doubtful; see the notes after them.", "substrate": {"formula": "Bi2In4S9", "space_group": "P2_1/m", "lattice_lengths_A": [11.127, 3.925, 16.244], "face": "(001)", "cells_in_the_ending": 1, "outer_planes_before_relaxing": "S, BiS at 0.4 Å, In at 0.8 Å, S at 1.8 Å", "on_the_relaxed_bare_face": "each element's outermost atom lies at a depth of 0.0 Å for S, 0.9 Å for In and 1.4 Å for Bi", "hse06_gap_eV": 2.17, "r2scan_rvv10_gap_without_spin_orbit_coupling_eV": 2.06, "spin_orbit_coupling_included": true, "bare_ionisation_energy_eV": 6.45, "bare_electron_affinity_eV": 4.27}, "film": {"formula": "InSb", "space_group": "F-43m", "lattice_lengths_A": [6.528, 6.528, 6.528], "face": "(110)", "cells_in_the_ending": 1, "outer_planes_before_relaxing": "InSb, InSb at 2.3 Å", "on_the_relaxed_bare_face": "each element's outermost atom lies at a depth of 0.0 Å for Sb and 0.8 Å for In", "note": "The lattice lengths are the unstrained crystal's, and the bare levels the strained film's.", "hse06_gap_eV": 0.06, "r2scan_rvv10_gap_without_spin_orbit_coupling_eV": 0.09, "spin_orbit_coupling_included": true, "bare_ionisation_energy_eV": 4.51, "bare_electron_affinity_eV": 4.45}, "fit": "3 cells of InSb(110) on 2 of Bi₂In₄S₉(001), with [1-1-2] along [010], in 87.3 Å² and 180 atoms; the film is strained by −1.6% and −1.8% in the plane and +1.4% along its normal", "values": {"valence_offset_eV": 1.39, "conduction_offset_eV": -0.72, "work_of_separation_J_per_m2": 0.5, "shortest_distance_across_A": 2.48, "interface_dipole_eV": -0.55, "alignment": "straddling (type I), with the lower conduction edge in InSb and the higher valence edge in InSb"}, "standard_errors": {}, "definitions": {"valence_offset_eV": "The film's valence edge less the substrate's.", "conduction_offset_eV": "The film's conduction edge less the substrate's.", "work_of_separation_J_per_m2": "The energy to part the interface into two relaxed slabs, with the film still strained.", "shortest_distance_across_A": "The shortest distance between an atom of the substrate and one of the film.", "interface_dipole_eV": "How far joining raises the film's levels against the substrate's, from where a common vacuum level puts them."}, "search": ["the learned potential PET-MAD, with D3's dispersion, relaxed 48 placings of 3 pairs of endings, and has a work of separation of 0.48 J/m² for this one", "Bi₂In₄S₉ ends, before relaxing and in one cell of its face, in S, BiS at 0.4 Å, In at 0.8 Å, S at 1.8 Å", "InSb ends, before relaxing and in one cell of its face, in InSb, InSb at 2.3 Å"], "other_endings": ["in the same DFT with Bi₂In₄S₉ ending in Bi, InS₂ at 0.3 Å, S at 0.7 Å, S at 2.6 Å, which ranks 0.12 J/m² behind: valence offset +1.46 eV, conduction offset −0.65 eV, dipole −0.32 eV and work of separation 0.40 J/m², with a bare ionisation energy of 6.29 eV for Bi₂In₄S₉ and Sb–S nearest across (its joined cell's furthest atom, of In, moved 0.73 Å)", "in the same DFT with Bi₂In₄S₉ ending in Bi, S at 0.3 Å, S at 2.6 Å, InS at 3.0 Å (the cut goes through a plane of InS₂, and leaves it partly filled, with S), which ranks 0.38 J/m² behind: valence offset +0.56 eV, conduction offset −1.55 eV, dipole +0.34 eV and work of separation 0.19 J/m², with a bare ionisation energy of 4.73 eV for Bi₂In₄S₉ and In–S nearest across (its joined cell's furthest atom, of S, moved 1.56 Å; less sure, for states deep in a bare slab's gap, a rearranged joined cell and a rearranged bare slab)"], "bonding": "shortest distance across 2.48 Å (Sb–S, the film's atom first); contacts within 1.17 times their covalent radii and 0.7 Å of both atoms' shortest: Sb–S 1.1 per nm² at 2.48 Å, In–S 2.3 per nm² at 2.53–2.56 Å, In–In 1.1 per nm² at 2.86 Å, Sb–In 1.1 per nm² at 2.89 Å, Sb–Bi 1.1 per nm² at 3.30 Å", "structure": {"cell_A": [[7.85, 0.0, 0.0], [0.0, 11.127, 0.0], [0.0, 0.0, 69.12]], "symbols": "S S Bi In S In S S S In Bi S S In S S In S S Bi In S S S In S In Bi S S S S Bi In S In S S S In Bi S S In S S In S S Bi In S S S In S In Bi S S S S Bi In S In S S S In Bi S S In S S In S S Bi In S S S In S In Bi S S S S Bi In S In S S S In Bi S S In S S In S S Bi In S S S In S In Bi S S In Sb In Sb In Sb In Sb In Sb In Sb In Sb In Sb In Sb In Sb In Sb In Sb In Sb In Sb In Sb In Sb In Sb In Sb In Sb In Sb In Sb In Sb In Sb In Sb In Sb In Sb In Sb In Sb In Sb In Sb", "substrate_atoms": 120, "positions_from_the_learned_potential_A": [[2.93, 2.21, 7.39], [0.99, 8.76, 7.91], [0.99, 0.07, 8.81], [0.97, 3.62, 8.27], [2.94, 5.41, 8.69], [2.95, 7.98, 9.51], [2.95, 10.5, 10.47], [0.98, 3.0, 10.75], [0.98, 7.21, 11.06], [2.94, 4.55, 11.14], [0.98, 10.96, 13.18], [2.94, 5.21, 13.51], [2.94, 1.67, 13.53], [0.98, 6.85, 13.55], [2.94, 8.85, 13.9], [0.98, 10.97, 15.77], [2.94, 1.84, 16.12], [0.98, 7.02, 16.15], [0.98, 3.49, 16.16], [2.94, 8.86, 16.49], [0.98, 4.77, 18.25], [2.94, 0.72, 18.37], [2.94, 6.06, 19.04], [0.98, 9.23, 19.89], [0.98, 0.73, 19.97], [0.98, 3.29, 20.36], [2.94, 4.76, 21.38], [2.94, 8.91, 21.69], [2.94, 0.43, 21.86], [0.98, 6.32, 22.21], [2.94, 3.59, 23.67], [0.98, 9.48, 24.01], [0.98, 1.0, 24.18], [0.98, 5.15, 24.49], [2.94, 6.63, 25.51], [2.94, 9.18, 25.9], [2.94, 0.69, 25.98], [0.98, 3.85, 26.84], [0.98, 9.19, 27.51], [2.94, 5.14, 27.63], [0.98, 1.05, 29.38], [2.94, 6.42, 29.71], [2.94, 2.89, 29.72], [0.98, 8.07, 29.75], [2.94, 10.07, 30.1], [0.98, 1.06, 31.97], [2.94, 3.06, 32.32], [0.98, 8.24, 32.35], [0.98, 4.71, 32.36], [2.94, 10.08, 32.69], [0.99, 6.0, 34.44], [2.99, 1.86, 34.55], [2.96, 7.21, 35.3], [0.93, 10.23, 35.61], [1.0, 1.85, 36.08], [1.11, 4.43, 36.51], [2.94, 5.57, 37.97], [2.96, 9.54, 37.13], [2.85, 1.04, 37.83], [1.0, 7.51, 38.52], [6.86, 2.21, 7.39], [4.91, 8.76, 7.91], [4.91, 0.07, 8.81], [4.9, 3.62, 8.27], [6.86, 5.41, 8.69], [6.87, 7.98, 9.51], [6.87, 10.5, 10.47], [4.9, 3.0, 10.75], [4.91, 7.21, 11.06], [6.87, 4.55, 11.14], [4.91, 10.96, 13.18], [6.87, 5.21, 13.51], [6.87, 1.67, 13.53], [4.91, 6.85, 13.55], [6.87, 8.85, 13.9], [4.91, 10.97, 15.77], [6.87, 1.84, 16.12], [4.91, 7.02, 16.15], [4.91, 3.49, 16.16], [6.87, 8.86, 16.49], [4.91, 4.77, 18.25], [6.87, 0.72, 18.37], [6.87, 6.06, 19.04], [4.91, 9.23, 19.89], [4.91, 0.73, 19.97], [4.91, 3.29, 20.36], [6.87, 4.76, 21.38], [6.87, 8.91, 21.69], [6.87, 0.43, 21.86], [4.91, 6.32, 22.21], [6.87, 3.59, 23.67], [4.91, 9.48, 24.01], [4.91, 1.0, 24.18], [4.91, 5.15, 24.49], [6.87, 6.63, 25.51], [6.87, 9.18, 25.9], [6.87, 0.69, 25.98], [4.91, 3.85, 26.84], [4.91, 9.19, 27.51], [6.87, 5.14, 27.63], [4.91, 1.05, 29.38], [6.87, 6.42, 29.71], [6.87, 2.89, 29.72], [4.91, 8.07, 29.75], [6.87, 10.07, 30.1], [4.91, 1.06, 31.97], [6.87, 3.06, 32.32], [4.91, 8.24, 32.35], [4.91, 4.71, 32.36], [6.87, 10.08, 32.69], [4.9, 5.88, 34.51], [6.87, 1.98, 34.52], [6.85, 7.06, 35.45], [5.04, 10.3, 35.69], [4.95, 1.81, 36.17], [4.81, 4.34, 36.6], [6.85, 5.52, 37.73], [6.9, 10.02, 37.51], [7.0, 1.48, 37.84], [4.82, 7.31, 38.4], [4.35, 4.96, 60.9], [4.17, 7.62, 61.73], [7.83, 4.64, 59.18], [2.64, 3.74, 59.07], [3.96, 4.67, 56.77], [3.99, 7.47, 56.77], [0.04, 4.67, 54.43], [2.68, 3.76, 54.43], [3.96, 4.67, 52.09], [3.99, 7.47, 52.09], [0.04, 4.67, 49.75], [2.68, 3.76, 49.75], [3.96, 4.67, 47.41], [3.99, 7.47, 47.41], [0.04, 4.67, 45.07], [2.68, 3.76, 45.07], [3.87, 4.6, 42.7], [3.94, 7.37, 42.88], [7.56, 4.43, 40.29], [2.53, 3.97, 40.33], [6.97, 1.25, 60.9], [6.79, 3.91, 61.73], [2.6, 0.93, 59.18], [5.26, 0.03, 59.07], [6.58, 0.96, 56.77], [6.61, 3.76, 56.77], [2.65, 0.96, 54.43], [5.3, 0.05, 54.43], [6.58, 0.96, 52.09], [6.61, 3.76, 52.09], [2.65, 0.96, 49.75], [5.3, 0.05, 49.75], [6.58, 0.96, 47.41], [6.61, 3.76, 47.41], [2.65, 0.96, 45.07], [5.3, 0.05, 45.07], [6.59, 0.86, 42.71], [6.51, 3.66, 42.77], [3.07, 1.22, 40.38], [5.48, 10.98, 40.35], [1.73, 8.67, 60.9], [1.56, 0.2, 61.73], [5.22, 8.35, 59.18], [0.02, 7.45, 59.07], [1.34, 8.38, 56.77], [1.37, 0.05, 56.77], [5.27, 8.38, 54.43], [0.06, 7.47, 54.43], [1.34, 8.38, 52.09], [1.37, 0.05, 52.09], [5.27, 8.38, 49.75], [0.06, 7.47, 49.75], [1.34, 8.38, 47.41], [1.37, 0.05, 47.41], [5.27, 8.38, 45.07], [0.06, 7.47, 45.07], [1.45, 8.58, 42.86], [1.48, 0.22, 42.61], [5.34, 8.24, 40.67], [0.13, 7.22, 40.8]], "relaxed_positions_A": [[2.93, 2.21, 7.39], [0.99, 8.76, 7.91], [0.99, 0.07, 8.81], [0.97, 3.62, 8.27], [2.94, 5.41, 8.69], [2.95, 7.98, 9.51], [2.95, 10.5, 10.47], [0.98, 3.0, 10.75], [0.98, 7.21, 11.06], [2.94, 4.55, 11.14], [0.98, 10.96, 13.18], [2.94, 5.21, 13.51], [2.94, 1.67, 13.53], [0.98, 6.85, 13.55], [2.94, 8.85, 13.9], [0.98, 10.97, 15.77], [2.94, 1.84, 16.12], [0.98, 7.02, 16.15], [0.98, 3.49, 16.16], [2.94, 8.86, 16.49], [0.98, 4.77, 18.25], [2.94, 0.72, 18.37], [2.94, 6.06, 19.04], [0.98, 9.23, 19.89], [0.98, 0.73, 19.97], [0.98, 3.29, 20.36], [2.94, 4.76, 21.38], [2.94, 8.91, 21.69], [2.94, 0.43, 21.86], [0.98, 6.32, 22.21], [2.94, 3.59, 23.67], [0.98, 9.48, 24.01], [0.98, 1.0, 24.18], [0.98, 5.15, 24.49], [2.94, 6.63, 25.51], [2.94, 9.18, 25.9], [2.94, 0.69, 25.98], [0.98, 3.85, 26.84], [0.98, 9.19, 27.51], [2.94, 5.14, 27.63], [0.98, 1.05, 29.38], [2.94, 6.42, 29.71], [2.94, 2.89, 29.72], [0.98, 8.07, 29.75], [2.94, 10.07, 30.1], [0.98, 1.06, 31.97], [2.94, 3.06, 32.32], [0.98, 8.24, 32.35], [0.98, 4.71, 32.36], [2.94, 10.08, 32.69], [0.98, 5.97, 34.47], [3.0, 1.89, 34.55], [2.96, 7.2, 35.31], [0.95, 10.24, 35.57], [1.0, 1.83, 36.08], [1.11, 4.42, 36.54], [2.94, 5.6, 37.98], [2.94, 9.53, 37.12], [2.86, 1.02, 37.84], [0.97, 7.52, 38.55], [6.86, 2.21, 7.39], [4.91, 8.76, 7.91], [4.91, 0.07, 8.81], [4.9, 3.62, 8.27], [6.86, 5.41, 8.69], [6.87, 7.98, 9.51], [6.87, 10.5, 10.47], [4.9, 3.0, 10.75], [4.91, 7.21, 11.06], [6.87, 4.55, 11.14], [4.91, 10.96, 13.18], [6.87, 5.21, 13.51], [6.87, 1.67, 13.53], [4.91, 6.85, 13.55], [6.87, 8.85, 13.9], [4.91, 10.97, 15.77], [6.87, 1.84, 16.12], [4.91, 7.02, 16.15], [4.91, 3.49, 16.16], [6.87, 8.86, 16.49], [4.91, 4.77, 18.25], [6.87, 0.72, 18.37], [6.87, 6.06, 19.04], [4.91, 9.23, 19.89], [4.91, 0.73, 19.97], [4.91, 3.29, 20.36], [6.87, 4.76, 21.38], [6.87, 8.91, 21.69], [6.87, 0.43, 21.86], [4.91, 6.32, 22.21], [6.87, 3.59, 23.67], [4.91, 9.48, 24.01], [4.91, 1.0, 24.18], [4.91, 5.15, 24.49], [6.87, 6.63, 25.51], [6.87, 9.18, 25.9], [6.87, 0.69, 25.98], [4.91, 3.85, 26.84], [4.91, 9.19, 27.51], [6.87, 5.14, 27.63], [4.91, 1.05, 29.38], [6.87, 6.42, 29.71], [6.87, 2.89, 29.72], [4.91, 8.07, 29.75], [6.87, 10.07, 30.1], [4.91, 1.06, 31.97], [6.87, 3.06, 32.32], [4.91, 8.24, 32.35], [4.91, 4.71, 32.36], [6.87, 10.08, 32.69], [4.9, 5.89, 34.51], [6.87, 2.02, 34.54], [6.85, 7.07, 35.44], [5.04, 10.31, 35.69], [4.96, 1.82, 36.2], [4.81, 4.34, 36.61], [6.84, 5.54, 37.73], [6.88, 10.02, 37.53], [7.03, 1.48, 37.85], [4.82, 7.34, 38.4], [4.36, 4.93, 60.92], [4.18, 7.59, 61.75], [7.84, 4.61, 59.2], [2.65, 3.71, 59.1], [3.97, 4.64, 56.8], [4.0, 7.44, 56.8], [0.04, 4.64, 54.46], [2.69, 3.73, 54.46], [3.97, 4.64, 52.12], [4.0, 7.44, 52.12], [0.04, 4.64, 49.78], [2.69, 3.73, 49.78], [3.97, 4.64, 47.44], [4.0, 7.44, 47.44], [0.04, 4.64, 45.1], [2.69, 3.73, 45.1], [3.87, 4.58, 42.73], [3.93, 7.34, 42.91], [7.54, 4.44, 40.28], [2.52, 3.98, 40.34], [6.97, 1.22, 60.92], [6.8, 3.88, 61.75], [2.61, 0.9, 59.2], [5.27, 0.0, 59.1], [6.59, 0.93, 56.8], [6.61, 3.73, 56.8], [2.66, 0.93, 54.46], [5.31, 0.02, 54.46], [6.59, 0.93, 52.12], [6.61, 3.73, 52.12], [2.66, 0.93, 49.78], [5.31, 0.02, 49.78], [6.59, 0.93, 47.44], [6.61, 3.73, 47.44], [2.66, 0.93, 45.1], [5.31, 0.02, 45.1], [6.59, 0.84, 42.72], [6.51, 3.65, 42.78], [3.05, 1.23, 40.39], [5.46, 10.97, 40.35], [1.74, 8.64, 60.92], [1.57, 0.17, 61.75], [5.22, 8.32, 59.2], [0.03, 7.42, 59.1], [1.35, 8.35, 56.8], [1.38, 0.02, 56.8], [5.28, 8.35, 54.46], [0.07, 7.44, 54.46], [1.35, 8.35, 52.12], [1.38, 0.02, 52.12], [5.28, 8.35, 49.78], [0.07, 7.44, 49.78], [1.35, 8.35, 47.44], [1.38, 0.02, 47.44], [5.28, 8.35, 45.1], [0.07, 7.44, 45.1], [1.46, 8.58, 42.89], [1.48, 0.22, 42.62], [5.32, 8.23, 40.71], [0.11, 7.23, 40.85]], "largest_force_eV_per_A": 0.028}, "notes_on_the_results": {"warnings": ["Spin–orbit coupling may close or invert InSb's gap, so its edges may be out by a few tenths of an eV.", "The comparison with measurements had no search of the whole zone, and took every spin–orbit shift from r²SCAN, so it doesn't test how the edges of Bi₂In₄S₉ and InSb are found here."]}, "run_times": ["structure search with the learned potential PET-MAD and D3 (180 atoms): 447 s on 16 vCPUs (AMD EPYC).", "r²SCAN+rVV10 potentials and edges of a bulk crystal in our DFT code, 2 runs (2 to 30 atoms): 5 to 28 s each on 16 vCPUs (AMD EPYC).", "HSE06 band edges of a bulk crystal in our DFT code (30 atoms): 12 s on 60 vCPUs (AMD EPYC).", "HSE06 band edges of a bulk crystal in our DFT code (2 atoms): 6 s on 16 vCPUs (AMD EPYC).", "r²SCAN+rVV10 relaxation of a slab in our DFT code, 7 runs (60 to 180 atoms): 43 to 499 s each on 16 vCPUs (AMD EPYC).", "r²SCAN+rVV10 single point of a slab in our DFT code, 6 runs (60 to 180 atoms): 38 to 394 s each on 16 vCPUs (AMD EPYC, Intel Xeon).", "r²SCAN+rVV10 single point of a slab in our DFT code (180 atoms): 299 s on 60 vCPUs (Intel Xeon).", "HSE06 band edges of Bi₂In₄S₉, at listed points and over the zone, in our DFT code (30 atoms): 33 s on 16 vCPUs (AMD EPYC).", "HSE06 band edges of Bi₂In₄S₉ over the zone, without and with spin–orbit coupling, each started from r²SCAN, in our DFT code (30 atoms): 1,197 s on 16 vCPUs (Intel Xeon).", "HSE06 band edges of InSb, at listed points and over the zone, in our DFT code (2 atoms): 8 s on 16 vCPUs (AMD EPYC).", "HSE06 band edges of InSb over the zone, without and with spin–orbit coupling, each started from r²SCAN, in our DFT code (2 atoms): 74 s on 16 vCPUs (Intel Xeon)."]}